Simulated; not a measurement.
{"series": "Reactions with HBr in the gas: addition, by its H–Br, at a precursor's O", "what_changes": "the precursor, which may be a fragment of one or the product of its earlier exchanges, and may never have been made", "about": "These values are gathered from the members' own records, and the series may have further members that aren't given here. A pair of members is compared in the methods that have both. The methods disagree on it if two put it in opposite orders, each by more than any stated margin, and it's otherwise too close to tell if one is within that margin. Signs are counted likewise. A percentage is null where the mean size is within the margin. Agreement between methods doesn't show that they're right.", "quantities": [{"quantity": "the reaction's enthalpy at 298 K, in kJ/mol", "methods_and_checks": ["Single points in def2-TZVPD in PySCF, on ωB97X-D3(BJ) structures (or in a few cases ωB97X-V's) that the learned potential OrbMol-v2 proposed, with harmonic thermal terms. Each is one reaction of free molecules in the gas, which was listed by rule, and the pair may react faster in another way. Against measurements on small molecules, ωB97M-V missed three of our five marks. Its reaction enthalpies are off by 7 kJ/mol on average (8%) in 27 cases with no transition metal, which passed, and by 20 (24%) in 14 with one, which missed. Its 16 rates of abstraction are off threefold on average, which passed. Its 12 other rates are off twentyfold, and their changes between like cases by 106%, which missed. The worst are its only two of transition metals: Ti(NMe2)4 with NH3 is ten million times too slow, for no known reason, and Fe(CO)4 with H2, which changes spin, 20,000 times too fast. Its 20 activation energies are off by 7 kJ/mol (42%), which missed. In that order CCSD(T), which lacks that Ti case, is off by 6%, 16%, elevenfold, eightfold and 21%. Four more cases have no calculated rate. Nearly all the rates are of silanes and germanes, and none is of Mo, W, Ru, Rh or Ir, nor of an exchange between centres, a silylation, an addition to an oxo or a transfer of O."], "members": [{"member": "MoO2Br2 + HBr → MoO(OH)Br3", "note": "Its own record has doubts.", "ωB97M-V": 8.8, "PW6B95-D3(BJ)": -0.7, "PBE0-D3(BJ)": -3.4, "r²SCAN-D4": -2.4}, {"member": "MoO2Cl2 + HBr → MoO(OH)BrCl2", "note": "Its own record has doubts.", "ωB97M-V": 6.3, "PW6B95-D3(BJ)": -1.6, "PBE0-D3(BJ)": -4.9, "r²SCAN-D4": -5.8}, {"member": "MoOCl4 + HBr → Mo(OH)BrCl4", "note": "Its own record has doubts.", "ωB97M-V": 88.1, "PW6B95-D3(BJ)": 61.9, "PBE0-D3(BJ)": 61.5, "r²SCAN-D4": 53.1}, {"member": "OsO4 + HBr → OsO3(OH)Br", "note": "Its own record has doubts.", "ωB97M-V": 52.0, "PW6B95-D3(BJ)": 46.2, "PBE0-D3(BJ)": 42.7, "r²SCAN-D4": 40.5}, {"member": "RuOF4 + HBr → Ru(OH)BrF4 (Ru(OH)BrF4 as a triplet)", "note": "Its own record has doubts.", "ωB97M-V": 5.8, "PW6B95-D3(BJ)": -4.2, "PBE0-D3(BJ)": -12.0, "r²SCAN-D4": -15.6}, {"member": "WO2Cl2 + HBr → WO(OH)BrCl2", "note": "Its own record has doubts.", "ωB97M-V": -35.0, "PW6B95-D3(BJ)": -39.3, "PBE0-D3(BJ)": -43.0, "r²SCAN-D4": -40.9}, {"member": "WOCl4 + HBr → W(OH)BrCl4", "note": "Its own record has doubts.", "ωB97M-V": 42.4, "PW6B95-D3(BJ)": 24.3, "PBE0-D3(BJ)": 22.7, "r²SCAN-D4": 19.0}, {"member": "WOF4 + HBr → W(OH)BrF4", "note": "Its own record has doubts.", "ωB97M-V": 6.0, "PW6B95-D3(BJ)": -2.0, "PBE0-D3(BJ)": -4.2, "r²SCAN-D4": -12.2}], "agreement": {"margin": 4.0, "all methods": {"on_each_member's_sign": {"agree": 4, "disagree": 3, "too_close_to_tell": 1}, "on_each_pair's_order": {"agree": 22, "disagree": 0, "too_close_to_tell": 6}}, "PW6B95-D3(BJ) against ωB97M-V": {"on_each_member's_sign": {"agree": 4, "disagree": 1, "too_close_to_tell": 3}, "on_each_pair's_order": {"agree": 22, "disagree": 0, "too_close_to_tell": 6}, "mean_difference": -11.2, "mean_absolute_difference_as_percent_of_the_mean_size": 36.7, "mean_absolute_difference_in_changes_between_members_as_percent_of_their_mean_size": 18.5}, "PBE0-D3(BJ) against ωB97M-V": {"on_each_member's_sign": {"agree": 4, "disagree": 3, "too_close_to_tell": 1}, "on_each_pair's_order": {"agree": 22, "disagree": 0, "too_close_to_tell": 6}, "mean_difference": -14.4, "mean_absolute_difference_as_percent_of_the_mean_size": 47.1, "mean_absolute_difference_in_changes_between_members_as_percent_of_their_mean_size": 17.1}, "r²SCAN-D4 against ωB97M-V": {"on_each_member's_sign": {"agree": 4, "disagree": 3, "too_close_to_tell": 1}, "on_each_pair's_order": {"agree": 22, "disagree": 0, "too_close_to_tell": 6}, "mean_difference": -17.3, "mean_absolute_difference_as_percent_of_the_mean_size": 56.8, "mean_absolute_difference_in_changes_between_members_as_percent_of_their_mean_size": 25.0}}}, {"quantity": "the enthalpy of the fastest path's highest saddle over the free reactants at 298 K, in kJ/mol", "methods_and_checks": ["Single points in def2-TZVPD in PySCF, on ωB97X-D3(BJ) structures (or in a few cases ωB97X-V's) that the learned potential OrbMol-v2 proposed, with harmonic thermal terms. Each is one reaction of free molecules in the gas, which was listed by rule, and the pair may react faster in another way. Against measurements on small molecules, ωB97M-V missed three of our five marks. Its reaction enthalpies are off by 7 kJ/mol on average (8%) in 27 cases with no transition metal, which passed, and by 20 (24%) in 14 with one, which missed. Its 16 rates of abstraction are off threefold on average, which passed. Its 12 other rates are off twentyfold, and their changes between like cases by 106%, which missed. The worst are its only two of transition metals: Ti(NMe2)4 with NH3 is ten million times too slow, for no known reason, and Fe(CO)4 with H2, which changes spin, 20,000 times too fast. Its 20 activation energies are off by 7 kJ/mol (42%), which missed. In that order CCSD(T), which lacks that Ti case, is off by 6%, 16%, elevenfold, eightfold and 21%. Four more cases have no calculated rate. Nearly all the rates are of silanes and germanes, and none is of Mo, W, Ru, Rh or Ir, nor of an exchange between centres, a silylation, an addition to an oxo or a transfer of O."], "members": [{"member": "MoO2Br2 + HBr → MoO(OH)Br3", "note": "Its own record has doubts.", "ωB97M-V": 60.0, "PW6B95-D3(BJ)": 51.8, "PBE0-D3(BJ)": 43.3, "r²SCAN-D4": 39.2}, {"member": "MoO2Cl2 + HBr → MoO(OH)BrCl2", "note": "Its own record has doubts.", "ωB97M-V": 60.2, "PW6B95-D3(BJ)": 54.2, "PBE0-D3(BJ)": 44.8, "r²SCAN-D4": 39.8}, {"member": "MoOCl4 + HBr → Mo(OH)BrCl4", "note": "Its own record has doubts.", "ωB97M-V": 115.5, "PW6B95-D3(BJ)": 95.7, "PBE0-D3(BJ)": 89.3, "r²SCAN-D4": 79.1}, {"member": "OsO4 + HBr → OsO3(OH)Br", "note": "Its own record has doubts.", "ωB97M-V": 86.2, "PW6B95-D3(BJ)": 79.3, "PBE0-D3(BJ)": 69.6, "r²SCAN-D4": 60.5}, {"member": "RuO4 + HBr → RuO3(OH)Br", "note": "Its own record has doubts.", "ωB97M-V": 88.0, "PW6B95-D3(BJ)": 74.3, "PBE0-D3(BJ)": 66.3, "r²SCAN-D4": 53.7}, {"member": "RuOF4 + HBr → Ru(OH)BrF4 (Ru(OH)BrF4 as a triplet)", "note": "Its own record has doubts.", "ωB97M-V": 120.3, "PW6B95-D3(BJ)": 108.6, "PBE0-D3(BJ)": 90.3, "r²SCAN-D4": 69.5}, {"member": "WO2Cl2 + HBr → WO(OH)BrCl2", "note": "Its own record has doubts.", "ωB97M-V": 36.4, "PW6B95-D3(BJ)": 32.6, "PBE0-D3(BJ)": 23.1, "r²SCAN-D4": 19.9}, {"member": "WOCl4 + HBr → W(OH)BrCl4", "note": "Its own record has doubts.", "ωB97M-V": 95.0, "PW6B95-D3(BJ)": 80.8, "PBE0-D3(BJ)": 73.6, "r²SCAN-D4": 67.0}, {"member": "WOF4 + HBr → W(OH)BrF4", "note": "Its own record has doubts.", "ωB97M-V": 86.3, "PW6B95-D3(BJ)": 79.4, "PBE0-D3(BJ)": 71.4, "r²SCAN-D4": 61.7}], "agreement": {"margin": 4.0, "all methods": {"on_each_member's_sign": {"agree": 9, "disagree": 0}, "on_each_pair's_order": {"agree": 28, "disagree": 1, "too_close_to_tell": 7}}, "PW6B95-D3(BJ) against ωB97M-V": {"on_each_member's_sign": {"agree": 9, "disagree": 0}, "on_each_pair's_order": {"agree": 30, "disagree": 0, "too_close_to_tell": 6}, "mean_difference": -10.1, "mean_absolute_difference_as_percent_of_the_mean_size": 12.2, "mean_absolute_difference_in_changes_between_members_as_percent_of_their_mean_size": 18.7}, "PBE0-D3(BJ) against ωB97M-V": {"on_each_member's_sign": {"agree": 9, "disagree": 0}, "on_each_pair's_order": {"agree": 29, "disagree": 0, "too_close_to_tell": 7}, "mean_difference": -19.6, "mean_absolute_difference_as_percent_of_the_mean_size": 23.6, "mean_absolute_difference_in_changes_between_members_as_percent_of_their_mean_size": 20.6}, "r²SCAN-D4 against ωB97M-V": {"on_each_member's_sign": {"agree": 9, "disagree": 0}, "on_each_pair's_order": {"agree": 30, "disagree": 1, "too_close_to_tell": 5}, "mean_difference": -28.6, "mean_absolute_difference_as_percent_of_the_mean_size": 34.4, "mean_absolute_difference_in_changes_between_members_as_percent_of_their_mean_size": 37.6}}}]}